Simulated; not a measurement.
{"material": "Pnma LaAsTe(100) on C2/m As₂Te₃(100)", "family": "junctions of semiconductors and insulators", "design": {"substrate": "As2Te3", "film": "LaAsTe", "fit": 1}, "method": "One abrupt interface between two stoichiometric slabs in vacuum, at 0 K, with the film strained to the substrate. Indices are on the axes of each space group's standard setting. Each crystal was relaxed beforehand in r²SCAN+rVV10 in VASP. The learned potential PET-MAD ranked its faces and endings, and with D3 chose the arrangement, and but for magnetic metals and some other magnets set the film's thinning and inner displacements and each slab's far face, which DFT holds as they are. r²SCAN+rVV10 in our DFT code (PAW, 480 eV, dipole correction) relaxed up to 6 Å on each side of the interface, and the same atoms of each slab alone, for up to three pairs of endings. The values are those of the pair with the highest work of separation less the cost of its two cuts, which is the potential's less what the bare slabs gain in DFT. Band edges are those of the unstrained bulk crystals in HSE06, plus any spin–orbit shift from r²SCAN in VASP, lined up by the atoms' potentials in each slab's middle, and followed to the interface along any field there.", "check_against_measurements": {"summary": "The valence offsets were compared with published measurements on 103 pairs, whatever face was measured, and the conduction offsets on 40, many of them derived from measured gaps. They were 0.91 and 0.93 eV off (root mean square). Half of the valence offsets were within 0.38 eV, but 19 missed by over 1 eV, and the worst by 3.9 eV. Sorted afterwards, those with a face that is said to be made neutral by a partly filled plane, or with a warning of a field, did no better than predicting no change, and those with a gap of over 6 eV were about 1.2 eV off. The work and the dipole are unchecked. About a fifth of the library was added after this comparison: most of its magnets, ordered alloys and semimetals, every crystal of over 24 atoms, and those with Pr, Nd or a noble gas.", "properties": {"valence offset": {"bar": "missed, with a mean error in a change of 0.92 eV, against a bar of 0.35 and 1.76 for predicting no change", "least_change_taken_as_resolved": "0.95 eV"}, "conduction offset": {"bar": "missed, with a mean error in a change of 0.70 eV, against a bar of 0.35 and 1.42 for predicting no change", "least_change_taken_as_resolved": "0.95 eV"}}}, "known_limit": "Our DFT code often warns that a k-mesh, which is shifted off Γ, lacks the crystal's symmetry. For 107 bulk crystals with that warning, the HSE06 gaps were within 0.1 eV of VASP's. Its effect on the slabs is untested.", "warnings": ["Spin–orbit coupling may close or invert As₂Te₃'s gap, which these edges don't allow for, so they may be out by a few tenths of an eV.", "Spin–orbit coupling may close or invert LaAsTe's gap, which these edges don't allow for, so they may be out by a few tenths of an eV.", "Nothing tests how far the two crystals would react in time, or whether this interface could be grown. Other faces, endings or oxygen contents can give very different values."], "substrate": {"formula": "As2Te3", "space_group": "C2/m", "lattice_lengths_A": [14.653, 4.022, 10.022], "face": "(100)", "cells_in_the_ending": 1, "outer_planes_before_relaxing": "Te, AsTe at 1.3 Å, AsTe at 2.6 Å", "on_the_relaxed_bare_face": "each element's outermost atom lies at a depth of 0.0 Å for Te and 1.2 Å for As", "hse06_gap_eV": 0.67, "r2scan_rvv10_gap_without_spin_orbit_coupling_eV": 0.57, "spin_orbit_coupling_included": true, "bare_ionisation_energy_eV": 4.88, "bare_electron_affinity_eV": 4.21}, "film": {"formula": "LaAsTe", "space_group": "Pnma", "lattice_lengths_A": [7.898, 4.183, 10.36], "face": "(100)", "cells_in_the_ending": 1, "outer_planes_before_relaxing": "La, AsTe at 1.5 Å, AsTe at 2.9 Å", "on_the_relaxed_bare_face": "each element's outermost atom lies at a depth of 0.0 Å for La, 0.9 Å for Te and 1.2 Å for As", "note": "The lattice lengths are the unstrained crystal's, and the bare levels the strained film's.", "hse06_gap_eV": 0.46, "r2scan_rvv10_gap_without_spin_orbit_coupling_eV": 0.27, "spin_orbit_coupling_included": true, "bare_ionisation_energy_eV": 2.32, "bare_electron_affinity_eV": 1.86}, "fit": "1 cell of LaAsTe(100) on 1 of As₂Te₃(100), with [010] along [010], in 40.3 Å² and 76 atoms; the film is strained by −3.3% and −3.9% in the plane and +3.1% along its normal", "values": {"valence_offset_eV": 0.47, "conduction_offset_eV": 0.26, "work_of_separation_J_per_m2": 0.95, "shortest_distance_across_A": 3.11, "interface_dipole_eV": -2.09, "alignment": "staggered (type II), with the lower conduction edge in As₂Te₃ and the higher valence edge in LaAsTe"}, "standard_errors": {}, "definitions": {"valence_offset_eV": "The film's valence edge less the substrate's.", "conduction_offset_eV": "The film's conduction edge less the substrate's.", "work_of_separation_J_per_m2": "The energy to part the interface into two relaxed slabs, with the film still strained.", "shortest_distance_across_A": "The shortest distance between an atom of the substrate and one of the film.", "interface_dipole_eV": "How far joining raises the film's levels against the substrate's, from where a common vacuum level puts them."}, "search": ["the learned potential PET-MAD, with D3's dispersion, relaxed 32 placings, and has a work of separation of 0.94 J/m² for this one", "As₂Te₃ ends, before relaxing and in one cell of its face, in Te, AsTe at 1.3 Å, AsTe at 2.6 Å", "LaAsTe ends, before relaxing and in one cell of its face, in La, AsTe at 1.5 Å, AsTe at 2.9 Å"], "other_endings": [], "bonding": "shortest distance across 3.11 Å (As–Te, the film's atom first); contacts within 1.17 times their covalent radii and 0.7 Å of both atoms' shortest: La–As 2.5 per nm² at 3.21 Å, La–Te 7.4 per nm² at 3.31–3.49 Å", "structure": {"cell_A": [[4.022, 0.0, 0.0], [0.0, 10.022, 0.0], [0.0, 0.0, 67.2]], "symbols": "Te As Te As Te Te As Te As Te Te As Te As Te Te As Te As Te Te As Te As Te Te As Te As Te Te As Te As Te Te As Te As Te La Te As As Te La La Te As As Te La La Te As As Te La La Te As As Te La La Te As As Te La La Te As As Te La", "substrate_atoms": 40, "positions_from_the_learned_potential_A": [[2.01, 5.13, 7.24], [4.02, 6.5, 8.44], [4.01, 1.83, 8.66], [2.0, 3.48, 9.78], [2.0, 8.78, 10.09], [4.02, 5.36, 10.81], [4.01, 0.61, 11.12], [2.0, 2.27, 12.24], [2.01, 7.55, 12.41], [0.0, 8.96, 13.62], [4.02, 4.61, 14.61], [2.01, 6.02, 15.82], [2.01, 1.3, 15.99], [4.02, 2.95, 17.1], [4.02, 8.18, 17.37], [2.01, 4.8, 18.16], [2.01, 0.01, 18.43], [4.02, 1.66, 19.54], [4.02, 6.96, 19.72], [2.01, 8.37, 20.92], [2.01, 4.02, 21.91], [0.0, 5.43, 23.12], [4.02, 0.71, 23.3], [2.01, 2.36, 24.41], [2.01, 7.59, 24.68], [4.02, 4.21, 25.46], [0.0, 9.44, 25.73], [2.01, 1.07, 26.84], [2.01, 6.37, 27.02], [0.0, 7.78, 28.22], [4.02, 3.43, 29.22], [2.01, 4.69, 30.53], [2.01, 0.06, 30.37], [4.02, 1.52, 31.58], [0.0, 6.79, 31.96], [2.01, 3.35, 32.96], [2.01, 8.65, 32.9], [0.0, 0.2, 33.96], [0.0, 5.96, 34.46], [2.01, 7.49, 35.44], [2.01, 7.89, 59.96], [4.02, 5.75, 59.11], [4.02, 9.88, 58.82], [2.01, 9.07, 57.4], [2.02, 2.9, 57.41], [2.01, 5.87, 56.36], [0.01, 1.07, 55.9], [0.0, 7.92, 54.9], [4.02, 4.03, 54.78], [2.01, 4.86, 53.42], [2.01, 1.02, 53.38], [2.01, 7.96, 52.32], [0.0, 2.95, 51.84], [0.0, 6.02, 50.78], [4.02, 9.88, 50.74], [2.01, 9.09, 49.34], [2.01, 2.92, 49.31], [2.01, 6.0, 48.25], [0.0, 0.99, 47.77], [0.0, 7.93, 46.71], [0.0, 4.08, 46.68], [2.01, 4.86, 45.28], [2.01, 1.02, 45.24], [2.01, 7.96, 44.18], [0.0, 2.95, 43.7], [0.0, 6.02, 42.64], [4.02, 9.88, 42.6], [2.01, 9.06, 41.23], [2.01, 2.91, 41.17], [2.02, 6.04, 40.11], [0.0, 0.94, 39.62], [0.0, 7.93, 38.59], [4.02, 4.0, 38.6], [2.01, 4.87, 37.29], [2.01, 0.95, 37.08], [0.0, 2.99, 35.7]], "relaxed_positions_A": [[2.01, 5.13, 7.24], [4.02, 6.5, 8.44], [4.01, 1.83, 8.66], [2.0, 3.48, 9.78], [2.0, 8.78, 10.09], [4.02, 5.36, 10.81], [4.01, 0.61, 11.12], [2.0, 2.27, 12.24], [2.01, 7.55, 12.41], [0.0, 8.96, 13.62], [4.02, 4.61, 14.61], [2.01, 6.02, 15.82], [2.01, 1.3, 15.99], [4.02, 2.95, 17.1], [4.02, 8.18, 17.37], [2.01, 4.8, 18.16], [2.01, 0.01, 18.43], [4.02, 1.66, 19.54], [4.02, 6.96, 19.72], [2.01, 8.37, 20.92], [2.01, 4.02, 21.91], [0.0, 5.43, 23.12], [4.02, 0.71, 23.3], [2.01, 2.36, 24.41], [2.01, 7.59, 24.68], [4.02, 4.21, 25.46], [0.0, 9.44, 25.73], [2.01, 1.07, 26.84], [2.01, 6.37, 27.02], [0.0, 7.78, 28.22], [4.02, 3.43, 29.22], [2.01, 4.69, 30.58], [2.01, -0.06, 30.35], [4.02, 1.43, 31.47], [0.0, 6.72, 32.07], [2.01, 3.23, 32.86], [2.01, 8.61, 32.99], [0.0, 0.2, 33.95], [0.0, 6.01, 34.58], [2.01, 7.56, 35.63], [2.01, 7.89, 59.91], [4.02, 5.75, 59.06], [4.02, 9.88, 58.78], [2.01, 9.07, 57.36], [2.02, 2.91, 57.37], [2.01, 5.88, 56.32], [0.01, 1.07, 55.85], [0.0, 7.92, 54.86], [4.02, 4.04, 54.74], [2.01, 4.87, 53.37], [2.01, 1.02, 53.34], [2.01, 7.96, 52.28], [0.0, 2.95, 51.79], [0.0, 6.03, 50.74], [4.02, 9.88, 50.7], [2.01, 9.1, 49.3], [2.01, 2.92, 49.26], [2.02, 6.0, 48.2], [0.0, 0.99, 47.72], [0.0, 7.94, 46.66], [0.0, 4.09, 46.63], [2.01, 4.87, 45.23], [2.01, 1.02, 45.19], [2.01, 7.96, 44.13], [0.0, 2.95, 43.65], [0.0, 6.03, 42.59], [4.02, 9.88, 42.56], [2.01, 9.08, 41.16], [2.01, 2.98, 41.09], [2.01, 6.12, 40.07], [0.0, 0.96, 39.59], [0.0, 7.97, 38.44], [4.02, 4.06, 38.61], [2.01, 4.88, 37.22], [2.01, 0.98, 37.04], [0.0, 3.0, 35.7]], "largest_force_eV_per_A": 0.027}, "run_times": ["structure search with the learned potential PET-MAD and D3 (76 atoms): 114 s on 16 vCPUs (Intel Xeon).", "r²SCAN+rVV10 potentials and edges of a bulk crystal in our DFT code, 2 runs (10 to 12 atoms): 6 to 10 s each on 16 vCPUs (AMD EPYC, Intel Xeon).", "HSE06 band edges of a bulk crystal in our DFT code, 2 runs (10 to 12 atoms): 19 to 24 s each on 16 vCPUs (AMD EPYC).", "r²SCAN+rVV10 relaxation of a slab in our DFT code, 3 runs (36 to 76 atoms): 46 to 397 s each on 16 vCPUs (AMD EPYC).", "r²SCAN+rVV10 single point of a slab in our DFT code, 3 runs (36 to 76 atoms): 21 to 112 s each on 16 vCPUs (AMD EPYC, Intel Xeon)."]}